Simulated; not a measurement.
{"formula": "Bi4CoS7", "space_group": "C2/m", "property": "orbital make-up of the electronic states", "method": {"name": "r²SCAN, with Löwdin's projections of the states", "program": "our DFT code", "known_error": "In our tests on 61 crystals, our DFT code and VASP agreed within 0.05 eV on a centre and 1 point on a share nine times in ten, but another choice of orbitals often changes a share by 10 to 60% of itself, and typically moves a centre by 0.1 eV, or by 0.3 for an early metal's d and 0.7 for a metal's p."}, "notes": ["Our DFT code projects the states on free atoms' orbitals, made orthogonal by Löwdin's method, and our own script averages over energy, so counts and shares are approximate.", "The values leave out spin–orbit coupling.", "The remaining notes are on the crystal's structure and ground state.", "The ground state's two gaps alone don't show whether spin–orbit coupling has inverted the bands.", "r²SCAN's large moments can open a gap in a chalcogenide or pnictide of Fe, Co or Ni that is really a metal, as FeSe is, though a real gap may also be over twice as wide.", "r²SCAN can choose the wrong magnetic order, or give one to a crystal that really has none."], "values": {"filled_shells": null, "shares_of_the_band_edges_percent": null}, "structure": {"cell": {"a": 12.672, "b": 3.971, "c": 11.954, "beta": 104.19}, "sites": [["Bi", "4i", 0.1202, 0, 0.422], ["Bi", "4i", 0.3199, 0, 0.1579], ["Co", "2a", 0, 0, 0], ["S", "2d", 0, 0.5, 0.5], ["S", "4i", 0.0291, 0, 0.8125], ["S", "4i", 0.2517, 0, 0.6389], ["S", "4i", 0.3561, 0, 0.9522]], "relaxed_in": "r²SCAN", "starting_structure": "a guess, made by putting other elements into another crystal's structure, and relaxing or resizing it with learned potentials"}, "ground_state": {"method": "r²SCAN", "program": "our DFT code", "energy_above_hull_meV_per_atom": 47, "magnetic_order": "antiferromagnetic"}, "notes_on_the_results": {"notes": ["A run for this analysis departs from the ground state's: the energy differs by over 25 meV per atom and the gap between the same k-points is 0.15 eV in place of 0.94. So one of the two isn't converged, or they are in different states. For that reason its figures, which follow, don't count as the crystal's values. Filled states per atom, of the shells that this analysis covers, with their centre, and in brackets their mean energies around the 10% and the 90% mark: Bi 6s, 1.9 electrons at −10.45 eV (−14.08 to −3.82); Bi 6p, 2.2 electrons at −4.68 eV (−12.69 to −2.05); Co 3d, 7.1 electrons at −2.32 eV (−4.29 to −0.38); S 3p, 4.7 electrons at −2.76 eV (−5.38 to −0.99). Energies are from the valence-band top, and states are counted down to −12 eV, or −17 for Bi 6s, Bi 6p and S 3p. A shell may have gaps between its marks, and a little weight in a distant band can pull either one far out.", "A run for this analysis departs from the ground state's: the energy differs by over 25 meV per atom and the gap between the same k-points is 0.15 eV in place of 0.94. So one of the two isn't converged, or they are in different states. For that reason its figures, which follow, don't count as the crystal's values. States within 0.3 eV of the valence-band top: 80% Co 3d, 12% S 3p, 4% Bi 6p and 1% Bi 6s. The highest filled state itself is 79% Co 3d, 16% S 3p, 2% Bi 6p and 1% Bi 6s. States within 0.3 eV of the conduction-band bottom: 76% Co 3d, 16% S 3p, 5% Bi 6p and 2% Bi 6s. The lowest empty state itself is 78% Co 3d, 12% S 3p, 7% Bi 6p and 1% Bi 6s. The analysis covers only Bi 6s, Bi 6p, Co 3d and S 3p, so any other shell, such as the s of Co, counts among the other orbitals, however large its part."]}, "run_times": {"this_property": ["Our DFT code, r²SCAN single point with density of states, 2 runs (24 atoms, 350-point k-mesh for the density of states, spin-polarised): 69 s (72 k-points) and 3.0 min (176 k-points) on 16 vCPUs (AMD EPYC)."]}}